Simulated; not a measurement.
{"formula": "LuYO3", "space_group": "C2", "property": "orbital make-up of the electronic states", "method": {"name": "r²SCAN, with Löwdin's projections of the states", "program": "our DFT code", "known_error": "In our tests on 61 crystals, our DFT code and VASP agreed within 0.05 eV on a centre and 1 point on a share nine times in ten, but another choice of orbitals often changes a share by 10 to 60% of itself, and typically moves a centre by 0.1 eV, or by 0.3 for an early metal's d and 0.7 for a metal's p."}, "notes": ["Our DFT code projects the states on free atoms' orbitals, made orthogonal by Löwdin's method, and our own script averages over energy, so counts and shares are approximate.", "A shell's centre is the mean energy of the middle 80% of its filled states, over all its element's atoms, and its marks are the means around their 10% and 90% points. Its count includes its share of the bonds, so a formally empty shell has one too.", "What a shell has below the lowest energy that is counted, as in the 2s bands of N, O and F, is left out, so its count can be short.", "Energies are from the valence-band top, and states are counted down to −12 eV. A shell may have gaps between its marks, so its centre is a mean and needn't be a level. Weight in a distant band can pull a mark far out, and the centre too.", "The shares of the highest filled and the lowest empty state are means over any states that are degenerate with them. Those within 0.3 eV can differ, since a flatter band nearby can outweigh that state.", "The d shells of Lu and Y are wide enough to take in part of the neighbours' states, so their weight in the filled states can be too high.", "r²SCAN puts Lu's filled 4f levels too high, so their centre is too shallow, and their share of the highest filled states can be too high.", "These states are calculated without spin–orbit coupling, which would split Lu 4f.", "The remaining notes are on the crystal's structure and ground state.", "The gap in r²SCAN is typically 20 to 30% too narrow, by our tests."], "caution": "Some of these results are doubtful; see the notes after them.", "structure": {"cell": {"a": 14.822, "b": 10.485, "c": 10.481, "beta": 135}, "sites": [["Lu", "2a", 0, 0, 0], ["Lu", "2a", 0, 0.4987, 0], ["Lu", "4c", 0.2181, 0.4671, 0.9683], ["Lu", "4c", 0.249, 0.2171, 0.2156], ["Lu", "4c", 0.2491, 0.717, 0.2806], ["Y", "2b", 0, 0.4357, 0.5], ["Y", "2b", 0, 0.9343, 0.5], ["Y", "4c", 0.0009, 0.217, 0.7515], ["Y", "4c", 0.0024, 0.7175, 0.7549], ["Y", "4c", 0.2187, 0.9671, 0.4684], ["O", "4c", 0.0994, 0.3477, 0.9925], ["O", "4c", 0.0989, 0.8472, 0.2039], ["O", "4c", 0.101, 0.0886, 0.4936], ["O", "4c", 0.1016, 0.5882, 0.7109], ["O", "4c", 0.1278, 0.5756, 0.2768], ["O", "4c", 0.1299, 0.3566, 0.4793], ["O", "4c", 0.1302, 0.0733, 0.9791], ["O", "4c", 0.1323, 0.8589, 0.785], ["O", "4c", 0.1407, 0.1195, 0.2578], ["O", "4c", 0.1422, 0.8123, 0.5228], ["O", "4c", 0.1442, 0.616, 0.0255], ["O", "4c", 0.1454, 0.316, 0.7663]], "relaxed_in": "r²SCAN", "starting_structure": "a guess, made by putting other elements into another crystal's structure, and relaxing or resizing it with learned potentials"}, "values": {"filled_shells": {"Lu 5d": {"electrons_per_atom": 1.2, "centre_eV": -2.3, "lower_mark_eV": -3.2, "upper_mark_eV": -1.0}, "Lu 4f": {"electrons_per_atom": 14.0, "centre_eV": -1.47, "lower_mark_eV": -2.0, "upper_mark_eV": -0.9}, "Y 4d": {"electrons_per_atom": 1.2, "centre_eV": -2.3, "lower_mark_eV": -3.3, "upper_mark_eV": -1.0}, "O 2p": {"electrons_per_atom": 4.9, "centre_eV": -1.76, "lower_mark_eV": -3.0, "upper_mark_eV": -0.4}}, "shares_within_0.3_eV_of_the_valence_band_top_percent": {"O 2p": 75, "Lu 4f": 21, "Y 4d": 1, "Lu 5d": 1, "the rest": 2}, "shares_within_0.3_eV_of_the_conduction_band_bottom_percent": {"Y 4d": 16, "O 2p": 8, "Lu 5d": 4, "the rest": 72}, "shares_of_the_highest_filled_state_percent": {"O 2p": 79, "Lu 4f": 19, "Lu 5d": 1, "the rest": 2}, "shares_of_the_lowest_empty_state_percent": {"Y 4d": 13, "O 2p": 5, "Lu 5d": 3, "the rest": 78}}, "ground_state": {"method": "r²SCAN", "program": "our DFT code", "energy_above_hull_meV_per_atom": 3, "magnetic_order": "none"}, "notes_on_the_results": {"notes": ["The rest of the states lies in shells that aren't named, such as most elements' outer s, or in no orbital, as between the atoms. At the conduction-band bottom it is so large that the named shells are a poor description. Most metals' empty p shells aren't projected on, so their neighbours' counts and shares take in part of that weight."]}, "run_times": {"this_property": ["Our DFT code, r²SCAN single point with density of states (40 atoms, 4×4×4 k-mesh, 8×8×8 k-mesh for the density of states): 11 min on 16 vCPUs (AMD EPYC)."]}}